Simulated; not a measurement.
{"series": "The cleavage of hcp crystals on (0 0 0 1), with B between sites, 1 in 4 cells", "what_changes": "the crystal", "about": "These values are gathered from the members' own records, and the series may have further members that aren't given here. A pair of members is compared in the methods that have both. The methods disagree on it if two put it in opposite orders, each by more than any stated margin, and it's otherwise too close to tell if one is within that margin. Signs are counted likewise. A percentage is null where the mean size is within the margin. Agreement between methods doesn't show that they're right.", "quantities": [{"quantity": "the change in the relaxed work of separation, in eV for each guest", "methods_and_checks": [{"for": ["Co"], "about": "The work of separation is the energy to part the crystal at a cut, per unit area, and so is the sum of the two new faces' energies. The rigid one moves the two sides apart with no atom relaxed, and the traction is its slope with the opening. The relaxed work's change for each guest is the guest's energy on the new face less that in the crystal, which is the segregation energy in Rice and Wang's theory of embrittlement. A negative one weakens the crystal. The number of guests is fixed, as in a fast fracture, and every cell is neutral. PBEsol relaxed a member in VASP 6.6.1 (a patched build), and any other functional is a single point on its structures, strained to its own lattice but for HSE06 and r²SCAN+rVV10. Values of this sort haven't been checked against measurements."}, {"for": ["Ru"], "about": "The work of separation is the energy to part the crystal at a cut, per unit area, and so is the sum of the two new faces' energies. The rigid one moves the two sides apart with no atom relaxed, and the traction is its slope with the opening. The relaxed work's change for each guest is the guest's energy on the new face less that in the crystal, which is the segregation energy in Rice and Wang's theory of embrittlement. A negative one weakens the crystal. The number of guests is fixed, as in a fast fracture, and every cell is neutral. r²SCAN relaxed a member in VASP 6.6.1 (a patched build), and any other functional is a single point on its structures, strained to its own lattice but for HSE06 and r²SCAN+rVV10. Values of this sort haven't been checked against measurements."}], "members": [{"member": "Co", "PBEsol": -0.02, "r2SCAN": 0.0, "RPBE": -0.02, "r2SCAN+rVV10": -0.01}, {"member": "Ru", "r2SCAN": -1.17, "PBEsol": -1.12, "RPBE": -0.94, "r2SCAN+rVV10": -1.18}], "agreement": {"margin": 0.03, "all methods": {"on_each_member's_sign": {"agree": 1, "disagree": 0, "too_close_to_tell": 1}, "on_each_pair's_order": {"agree": 1, "disagree": 0}}, "r2SCAN against PBEsol": {"on_each_member's_sign": {"agree": 1, "disagree": 0, "too_close_to_tell": 1}, "on_each_pair's_order": {"agree": 1, "disagree": 0}, "mean_difference": -0.015, "mean_absolute_difference_as_percent_of_the_mean_size": 6.1, "mean_absolute_difference_in_changes_between_members_as_percent_of_their_mean_size": 6.4}, "RPBE against PBEsol": {"on_each_member's_sign": {"agree": 1, "disagree": 0, "too_close_to_tell": 1}, "on_each_pair's_order": {"agree": 1, "disagree": 0}, "mean_difference": 0.09, "mean_absolute_difference_as_percent_of_the_mean_size": 15.8, "mean_absolute_difference_in_changes_between_members_as_percent_of_their_mean_size": 16.4}, "r2SCAN+rVV10 against PBEsol": {"on_each_member's_sign": {"agree": 1, "disagree": 0, "too_close_to_tell": 1}, "on_each_pair's_order": {"agree": 1, "disagree": 0}, "mean_difference": -0.025, "mean_absolute_difference_as_percent_of_the_mean_size": 6.1, "mean_absolute_difference_in_changes_between_members_as_percent_of_their_mean_size": 6.4}}}, {"quantity": "the change in the peak of the rigid traction, in per cent", "methods_and_checks": [{"for": ["Co"], "about": "The work of separation is the energy to part the crystal at a cut, per unit area, and so is the sum of the two new faces' energies. The rigid one moves the two sides apart with no atom relaxed, and the traction is its slope with the opening. The relaxed work's change for each guest is the guest's energy on the new face less that in the crystal, which is the segregation energy in Rice and Wang's theory of embrittlement. A negative one weakens the crystal. The number of guests is fixed, as in a fast fracture, and every cell is neutral. PBEsol relaxed a member in VASP 6.6.1 (a patched build), and any other functional is a single point on its structures, strained to its own lattice but for HSE06 and r²SCAN+rVV10. Values of this sort haven't been checked against measurements."}, {"for": ["Ru"], "about": "The work of separation is the energy to part the crystal at a cut, per unit area, and so is the sum of the two new faces' energies. The rigid one moves the two sides apart with no atom relaxed, and the traction is its slope with the opening. The relaxed work's change for each guest is the guest's energy on the new face less that in the crystal, which is the segregation energy in Rice and Wang's theory of embrittlement. A negative one weakens the crystal. The number of guests is fixed, as in a fast fracture, and every cell is neutral. r²SCAN relaxed a member in VASP 6.6.1 (a patched build), and any other functional is a single point on its structures, strained to its own lattice but for HSE06 and r²SCAN+rVV10. Values of this sort haven't been checked against measurements."}], "members": [{"member": "Co", "PBEsol": 4.5, "r2SCAN": -3.0, "RPBE": 6.8, "r2SCAN+rVV10": -3.6}, {"member": "Ru", "r2SCAN": -3.9, "PBEsol": -2.3, "RPBE": -0.9, "r2SCAN+rVV10": -4.1}], "agreement": {"margin": 1.0, "all methods": {"on_each_member's_sign": {"agree": 0, "disagree": 1, "too_close_to_tell": 1}, "on_each_pair's_order": {"agree": 0, "disagree": 0, "too_close_to_tell": 1}}, "r2SCAN against PBEsol": {"on_each_member's_sign": {"agree": 1, "disagree": 1}, "on_each_pair's_order": {"agree": 0, "disagree": 0, "too_close_to_tell": 1}, "mean_difference": -4.55, "mean_absolute_difference_as_percent_of_the_mean_size": 133.8, "mean_absolute_difference_in_changes_between_members_as_percent_of_their_mean_size": 86.8}, "RPBE against PBEsol": {"on_each_member's_sign": {"agree": 1, "disagree": 0, "too_close_to_tell": 1}, "on_each_pair's_order": {"agree": 1, "disagree": 0}, "mean_difference": 1.85, "mean_absolute_difference_as_percent_of_the_mean_size": 54.4, "mean_absolute_difference_in_changes_between_members_as_percent_of_their_mean_size": 13.2}, "r2SCAN+rVV10 against PBEsol": {"on_each_member's_sign": {"agree": 1, "disagree": 1}, "on_each_pair's_order": {"agree": 0, "disagree": 0, "too_close_to_tell": 1}, "mean_difference": -4.95, "mean_absolute_difference_as_percent_of_the_mean_size": 145.6, "mean_absolute_difference_in_changes_between_members_as_percent_of_their_mean_size": 92.6}}}]}